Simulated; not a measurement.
{"formula": "YRhF7", "space_group": "P2_1/c", "property": "Bader charges", "method": {"name": "r²SCAN, with Bader's analysis of the density", "program": "our DFT code", "known_error": "In our tests on over 100 crystals, our DFT code's and VASP's mean charges of an element differed by 0.01 e in the median, and by about 0.3 e at most, in perchlorates, where our DFT code's match a calculation with all the electrons."}, "notes": ["Sites are numbered by element in the order of the structure's list, and are given only where an element's atoms differ by 0.05 e or more.", "A Bader charge is not an oxidation state: in a salt it's usually smaller, and in an alloy it also counts how the atoms share the space.", "Our own script averages the atoms' charges, and gives any maximum of the density on a bond between two like atoms of a non-metal or metalloid to those atoms.", "The remaining notes are on the crystal's structure and ground state.", "r²SCAN can choose the wrong magnetic order, or give one to a crystal that really has none."], "caution": "The crystal's structure or ground state is in some doubt; see the notes after the results.", "values": {"mean_charges_e": {"Y": 2.45, "Rh": 2.09, "F": -0.65}, "charges_of_unlike_sites_e": {"F1": -0.59, "F2": -0.79, "F3": -0.66, "F4": -0.61, "F5": -0.62, "F6": -0.65, "F7": -0.62}, "mean_basin_volumes_Å3": {"Y": 11.8, "Rh": 10.4, "F": 14.1}}, "structure": {"cell": {"a": 8.779, "b": 5.41, "c": 11.886, "beta": 117.78}, "sites": [["Y", "4e", 0.1885, 0.2458, 0.2677], ["Rh", "4e", 0.2719, 0.7439, 0.0441], ["F", "4e", 0.0295, 0.7436, 0.9507], ["F", "4e", 0.0358, 0.5911, 0.7326], ["F", "4e", 0.2536, 0.5504, 0.1751], ["F", "4e", 0.2707, 0.0342, 0.1327], ["F", "4e", 0.2788, 0.053, 0.4601], ["F", "4e", 0.2949, 0.5562, 0.4168], ["F", "4e", 0.4846, 0.2244, 0.3597]], "relaxed_in": "r²SCAN", "starting_structure": "a guess, made by putting other elements into another crystal's structure, and relaxing or resizing it with learned potentials"}, "ground_state": {"method": "r²SCAN", "program": "our DFT code", "energy_above_hull_meV_per_atom": 0, "magnetic_order": "antiferromagnetic"}, "notes_on_the_results": {"notes": ["The basins leave out 3% of the cell, where the density is under 0.001 electrons per bohr³.", "The remaining notes are on the crystal's structure and ground state.", "Without a U, the gap in r²SCAN of a compound with moments on an open d shell can be several times too narrow.", "The ground state leaves out spin–orbit coupling, which is strong on Rh, and can change or remove the moments, and with them the order and any gap."]}, "run_times": {"this_property": ["Our DFT code, r²SCAN single point with Bader charges (36 atoms, 80 k-points, spin-polarised): 2.8 min on 16 vCPUs (AMD EPYC)."]}}